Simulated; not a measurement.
{"reaction": "Cu(acac)2 + CH3CH(CH3)OH → Cu(CH3CH(CH3)O)(acac) + Hacac", "what": "Protolysis in the gas: the CH3CH(CH3)O of CH3CH(CH3)OH takes the place of acac on Cu, and that leaves with its H.", "abbreviations": {"Hacac": "acetylacetone (enol), C5H8O2", "acac": "acetylacetonate, C5H7O2", "CH3CH(CH3)O": "isopropoxide"}, "about": "One reaction of two uncharged molecules in the gas. The first is a precursor for atomic layer or chemical vapour deposition, a fragment of one or the product of its earlier exchanges, and the other a co-reactant, etchant, by-product or radical that it may meet. Such reactions run where doses overlap, and are only analogues of those on a surface. The reaction was listed by rule, so the same pair may react faster in another way, and its molecules may never have been made. Each is taken as a monomer, though some, such as BH3 and many of Al's, dimerise. Formulas show which atoms are joined, and no multiple bonds.", "method": {"program": "PySCF 2.15.1, in Gaussian basis sets with density fitting. Elements beyond Kr have scalar-relativistic core potentials, and lighter ones no relativity.", "search": "The learned potential OrbMol-v2 searched each molecule's shapes, conformers and spins. It sought the path from random guesses with the bonds half made, and by drawing the free molecules together, and followed each saddle down on both sides. Isomers of one complex are taken to interconvert freely.", "structures": "The lowest few forms of each molecule and the lowest path's saddles were relaxed in ωB97X-D3(BJ), in def2-TZVP with def2-SVP on C and H. So were that path's intermediates, and the reactants' complex and the deepest one where the potential binds them by over 34 kJ/mol, in one whole spin. That functional also gave the harmonic vibrations (by finite differences), the dipoles, the Mayer bond orders and the Hirshfeld charges, whose free atoms are spherical, spin-restricted Hartree–Fock ones.", "energies": "Single points on those structures in def2-TZVPD, with no counterpoise correction. ωB97M-V is the main method, and each molecule has the spin that is lowest in it. Open shells are unrestricted, and so is a singlet saddle, pair's complex or molecule with a partly filled d shell, where ωB97X-D3(BJ) finds that lower. Those states were tested for stability only in that functional, from which the others start. The d⁰ molecules of Cr, Ru and Os were tested too, unless a doubt says otherwise, but are taken as open shells only where all four functionals prefer that by 8 kJ/mol or more, since exact exchange favours it. Other singlet molecules are restricted and untested. r²SCAN has no exact exchange, and usually puts barriers too low. Spin–orbit coupling is left out, but for the levels of free O, OH and halogen atoms, which are from separate first-order PBE0 runs in our DFT code.", "thermal_terms": "Ideal gases at 1 bar, of rigid rotors with unscaled harmonic vibrations, each in one conformer. The entropy of modes under about 100 cm⁻¹ is damped by Grimme's formula. All the methods share these terms.", "rates": "Transition-state theory from the free reactants over each saddle, with Eckart's tunnelling. That is in series with their meeting, as hard spheres 5 Å across, and with the products' parting, by detailed balance with such a meeting (or for a single product, with its falling apart at kT/h). They're forward rates, in the limit of high pressure, with any complex in a steady state. An error of 10 kJ/mol changes one eightfold at 300 °C. The shared entropies' error can be tenfold too, and isn't in the spread."}, "known_errors": ["Against measurements on small molecules, ωB97M-V missed three of our five marks. Its reaction enthalpies are off by 7 kJ/mol on average (8%) in 27 cases with no transition metal, which passed, and by 20 (24%) in 14 with one, which missed. Its 16 rates of abstraction are off threefold on average, which passed. Its 12 other rates are off twentyfold, and their changes between like cases by 106%, which missed. The worst are its only two of transition metals: Ti(NMe2)4 with NH3 is ten million times too slow, for no known reason, and Fe(CO)4 with H2, which changes spin, 20,000 times too fast. Its 20 activation energies are off by 7 kJ/mol (42%), which missed. In that order CCSD(T), which lacks that Ti case, is off by 6%, 16%, elevenfold, eightfold and 21%. Four more cases have no calculated rate. Nearly all the rates are of silanes and germanes, and none is of Mo, W, Ru, Rh or Ir, nor of an exchange between centres, a silylation, an addition to an oxo or a transfer of O.", "In 47 random cases with a rate, most of them small, a separate search from other random starts gave one over ten times higher in 1 (2%), by 300,000 times, and over ten times lower in 2.", "DFT refines only the potential's lowest saddle for a stage, unless that fails. "], "molecules": {"Cu(acac)2": {"spin": "doublet", "reacting_bonds": ["Cu–O 1.92 Å, order 0.58; summed over that group's 2 donor atoms, 1.16"], "charges_e": ["Cu +0.65"], "dipole_D": 0.0, "symmetry_number": 4}, "CH3CH(CH3)OH": {"spin": "singlet", "reacting_bonds": ["H–O 0.96 Å, order 0.98"], "dipole_D": 1.7, "symmetry_number": 1}, "Cu(CH3CH(CH3)O)(acac)": {"spin": "doublet", "reacting_bonds": ["Cu–O 1.77 Å, order 0.98"], "charges_e": ["Cu +0.62"], "dipole_D": 3.82, "symmetry_number": 1}, "Hacac": {"spin": "singlet", "reacting_bonds": ["H–O 1.01 Å, order 0.86"], "dipole_D": 3.23, "symmetry_number": 1}}, "reaction_enthalpy_at_298_K_kJ_mol": {"ωB97M-V": 98.2, "PW6B95-D3(BJ)": 96.0, "PBE0-D3(BJ)": 91.7, "r²SCAN-D4": 89.6, "range": "8.6 kJ/mol, 9% of their mean size", "signs": "agree"}, "of_which_zero_point_kJ_mol": -0.6, "reaction_entropy_at_298_K_J_mol_K": 22.9, "ωB97M-V_reaction_free_energy_at_1_bar_kJ_mol": {"100 °C": 89.9, "200 °C": 88.1, "300 °C": 86.5, "400 °C": 84.9}, "paths": [{"whole_spin": "doublet", "tries": 76, "path": "The lowest found. A lower one may exist.", "stages": [{"no_barrier": "On the potential the free products can fall together into the reactants' complex with no barrier. ωB97X-D3(BJ) single points at 19 places on that approach, from -9 to -141 kJ/mol over those molecules in their lowest spins, show none over 4 kJ/mol, though one between two of them wouldn't show, and that functional and basis tend to bind more than ωB97M-V does."}], "lowest_complexes_found": [{"what": "the reactants' complex", "enthalpy_over_the_free_reactants_at_298_K_kJ_mol": {"ωB97M-V": -40.4, "PW6B95-D3(BJ)": -35.5, "PBE0-D3(BJ)": -34.2, "r²SCAN-D4": -36.8, "range": "6.2 kJ/mol, 17% of their mean size", "signs": "agree"}, "entropy_at_298_K_J_mol_K": -165.8, "parting": ["Cu–O 1.95 Å, order 0.54; summed over that group's 2 donor atoms, 1.07", "H–O 0.97 Å, order 0.96"], "forming": ["Cu–O 2.40 Å, order 0.11", "H–O 2.66 Å, order 0.00"], "charge_on_the_first_reactants_atoms_e": -0.06, "spin_on_them": 1.0}]}], "rates": {"no_saddle": "The methods enter only by the reaction's free energy, so their agreement says nothing of the rate's error.", "°C": [100, 200, 300, 400], "log10_rate_constant_cm3_per_molecule_and_s": {"ωB97M-V": [-22.2, -19.3, -17.4, -16.0], "PW6B95-D3(BJ)": [-21.9, -19.0, -17.2, -15.9], "PBE0-D3(BJ)": [-21.2, -18.5, -16.8, -15.5], "r²SCAN-D4": [-21.0, -18.3, -16.6, -15.4], "range": [1.2, 1.0, 0.8, 0.6]}, "ωB97M-V_log10_chance_per_collision": [-12.7, -9.8, -8.0, -6.7], "ωB97M-V_limited_at_300_°C_by": "the products' parting, so this is only a ceiling, and the need to line up can make the real rate far lower"}, "run_times": ["search over shapes, conformers and spins, with the learned potential OrbMol-v2, 2 runs (26 to 29 atoms): 64 to 70 s each on 16 vCPUs (Intel Xeon).", "ωB97X-D3(BJ) relaxations and vibrations, and single points in four functionals, in PySCF, 2 runs (26 to 29 atoms): 5,513 to 5,651 s each on 16 vCPUs (AMD EPYC).", "search over shapes, conformers and spins, with the learned potential OrbMol-v2, 2 runs (12 to 15 atoms): 19 to 67 s each on 4 vCPUs (AMD EPYC).", "ωB97X-D3(BJ) relaxations and vibrations, and single points in four functionals, in PySCF (12 atoms): 201 s on 4 vCPUs (AMD EPYC).", "ωB97X-D3(BJ) relaxations and vibrations, and single points in four functionals, in PySCF (15 atoms): 399 s on 8 vCPUs (AMD EPYC).", "search for a reaction's path, with the learned potential OrbMol-v2 (41 atoms): 2,288 s on 16 vCPUs (AMD EPYC).", "ωB97X-D3(BJ) single points along a path, in PySCF (41 atoms): 7,278 s on 32 vCPUs (AMD EPYC).", "ωB97X-D3(BJ) relaxation of a complex, its vibrations, and single points in four functionals, in PySCF (41 atoms): 19,389 s on 32 vCPUs (Intel Xeon)."]}